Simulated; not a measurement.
{"formula": "Mg4Pd9Al24", "space_group": "P-1", "property": "orbital make-up of the electronic states", "method": {"name": "r²SCAN, with Löwdin's projections of the states", "program": "our DFT code", "known_error": "In our tests on 61 crystals, our DFT code and VASP agreed within 0.05 eV on a centre and 1 point on a share nine times in ten, but another choice of orbitals often changes a share by 10 to 60% of itself, and typically moves a centre by 0.1 eV, or by 0.3 for an early metal's d and 0.7 for a metal's p."}, "notes": ["Our DFT code projects the states on free atoms' orbitals, made orthogonal by Löwdin's method, and our own script averages over energy, so counts and shares are approximate.", "A shell's centre is the mean energy of the middle 80% of its filled states, over all its element's atoms, and its marks are the means around their 10% and 90% points. Its count includes its share of the bonds, so a formally empty shell has one too.", "Energies are from the Fermi level, and states are counted down to −12 eV, or −17 for Al 3p. A shell may have gaps between its marks, so its centre is a mean and needn't be a level. Weight in a distant band can pull a mark far out, and the centre too.", "Densities of states are of both spins, and are converged to about 5%, except beside narrow peaks and in dips. Those at the Fermi level are averaged over about 0.1 eV, so beside a steep edge they take in its tail.", "The rest of the states lies in shells that aren't named, such as most elements' outer s, or in no orbital, as between the atoms. Most metals' empty p shells aren't projected on, so their neighbours' counts and shares take in part of that weight."], "values": {"filled_shells": {"Pd 4d": {"electrons_per_atom": 9.3, "centre_eV": -4.56, "lower_mark_eV": -5.9, "upper_mark_eV": -3.0}, "Al 3p": {"electrons_per_atom": 2.3, "centre_eV": -3.7, "lower_mark_eV": -7.7, "upper_mark_eV": -0.7}}, "states_at_the_fermi_level_per_eV_per_atom": 0.23, "mean_states_per_eV_per_atom_in_ranges_from_the_fermi_level": {"−1.5 to 0 eV": 0.33, "−0.3 to 0 eV": 0.25, "0 to 0.3 eV": 0.25, "0 to 1.5 eV": 0.22}, "shares_at_the_fermi_level_percent": {"Al 3p": 66, "Pd 4d": 10, "the rest": 25}, "states_at_the_fermi_level_per_eV_per_atom_of_its_element": {"Pd 4d": 0.092, "Al 3p": 0.24}}, "structure": {"cell": {"a": 7.408, "b": 7.395, "c": 13.222, "alpha": 79.41, "beta": 85.18, "gamma": 60.11}, "sites": [["Mg", "2i", -0.0057, 0.2665, 0.2059], ["Mg", "2i", 0.3337, 0.0702, 0.7949], ["Pd", "1a", 0, 0, 0], ["Pd", "2i", 0.012, 0.11, 0.6386], ["Pd", "2i", 0.3259, 0.4546, 0.6357], ["Pd", "2i", 0.331, 0.3323, 0.9967], ["Pd", "2i", 0.3309, 0.2037, 0.3618], ["Al", "2i", -0.0001, 0.1856, 0.4423], ["Al", "2i", 0.001, 0.3518, 0.9467], ["Al", "2i", 0.0058, 0.5576, 0.3261], ["Al", "2i", 0.1194, 0.8174, 0.1835], ["Al", "2i", 0.3311, 0.6881, 0.9483], ["Al", "2i", 0.3312, 0.5214, 0.4387], ["Al", "2i", 0.3344, 0.1466, 0.5581], ["Al", "2i", 0.3327, 0.9858, 0.0551], ["Al", "2i", 0.3322, 0.8829, 0.3254], ["Al", "2i", 0.3319, 0.391, 0.1818], ["Al", "2i", 0.3448, 0.7664, 0.6732], ["Al", "2i", 0.4576, 0.395, 0.8158]], "relaxed_in": "r²SCAN", "starting_structure": "a guess, made by putting other elements into another crystal's structure, and relaxing or resizing it with learned potentials"}, "ground_state": {"method": "r²SCAN", "program": "our DFT code", "energy_above_hull_meV_per_atom": 3, "magnetic_order": "none"}, "notes_on_the_results": {"notes": ["Within 1.5 eV of the Fermi level the density of states, per eV and atom and averaged over about 0.1 eV, is highest (0.40) at −1.45 eV. Within 1.5 eV of the Fermi level it is lowest (0.15) at +0.95 eV."]}, "run_times": {"this_property": ["Our DFT code, r²SCAN single point with density of states (37 atoms, 108 k-points, 550-point k-mesh for the density of states): 6.7 min on 16 vCPUs (Intel Xeon)."]}}